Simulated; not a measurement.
{"property": "nucleation of a metal on a surface: a small cluster, flat against heaped", "metal": "Bi", "atoms": 5, "substrate": "bare rutile TiO₂(110)", "series": ["Bi clusters on bare rutile TiO₂(110), by the number of atoms", "Clusters of 5 atoms on bare rutile TiO₂(110), by the metal", "Clusters of 5 Bi atoms, by the substrate"], "slab": "The slab was cut from the bulk crystal, with 3 trilayers, of which the lowest is held. Its back has split water, which stands in for the crystal below. Its cell has 126 atoms. Binding on this face swings with the number of layers. The slab's highest filled level lies in its lower half, about 0.3 eV inside the upper half's gap.", "method": "Plane-wave PAW DFT, with a dipole correction, a 2×2 k-mesh and 0.03 eV of Gaussian smearing, from which the energies are extrapolated to none. r²SCAN+rVV10 (cutoff 570 eV) chose the structures. PBEsol (510 eV) and rev-vdW-DF2 (510 eV) relaxed those again wherever they give a value, with no wider search. All are on r²SCAN+rVV10's lattice. In the DFT code each final energy had a search for lower electronic states with collinear spins, which doesn't try every magnetic order. There is no spin–orbit, zero-point or thermal term, and no vibrations were calculated. The free atom is in each method's lowest state, which needn't be the real atom's.", "search": "The learned potentials PET-MAD-S v1.6.0 and PET-OMat-S v1.0.0 (with D3) and a third one relaxed 470 random, grown and altered starts, and any that split or came within 4.3 Å of its periodic image was dropped. r²SCAN+rVV10 at 450 eV on a 1×1 k-mesh shifted off Γ began to relax 23 of their low structures, and went on with 8, of which 4 had the full settings. A potential also chose some of the relaxations' steps, but every structure here ends on DFT's own forces (at most 0.06 eV/Å, or 0.08 in the other relaxed methods).", "definitions": "A cluster is heaped if an atom sits on top of others, or stands over 1.2 Å above one and clearly further from the slab, so an upright one counts. Any other is called flat, and can be tilted, puckered or even three-dimensional. Either may be a saddle. One under which a bond of the slab has parted counts apart, as reacted. Reactions, alloying and defects weren't searched for. But for their difference, the energies are of the lower of flat and heaped, and a positive binding is a gain.", "known_errors": "This method missed our own marks against measurements. In r²SCAN+rVV10, dimers' binding on metals had a median error of 47% (0.09 eV; always guessing the measured median gives 34%), too strong in 6 of 14, with the right sign in 10 of 11 changes over 0.1 eV. Lone atoms' binding, nearly all on metals, had a median error of 26% (0.53 eV; always guessing the measured median gives 15%), too strong in 21 of 26, with the right sign in 48 of 62 changes over 0.1 eV. Whether the flat cluster of six is the lower gave the observed wetting in 50 of 59 pairs, and wrongly said 'wets' in 9 and 'does not wet' in 0, while guessing that metals alone are wetted gets 50. No nitride, silica or passivated face was among these. A search of twice the effort from another seed, on 25 random pairs of this sort, ended over 0.1 eV lower for 8 of 129 structures and as much higher for 1 (by at most 1.2 eV, or 11% of that one's binding against free atoms). It found 6 forms that the first hadn't, and missed 3. With a denser mesh (and a metal one layer thicker) or a wider sheet, the binding per atom of 12 clusters of four against free atoms moved by at most 0.09 eV (2%). Heaped less flat moved by at most 0.11 eV (10% of its mean size), but for one case whose new search missed the lowest heap, by 2.0 eV.", "energies_eV": {"heaped less flat, for the whole cluster (positive if flat is lower)": {"r²SCAN+rVV10": -1.01, "PBEsol": -1.28, "rev-vdW-DF2": -1.07}, "binding per atom, against lone adatoms": {"r²SCAN+rVV10": 1.32, "PBEsol": 1.56, "rev-vdW-DF2": 1.42}, "binding of the last atom, against a lone adatom": {"r²SCAN+rVV10": 1.5, "PBEsol": 1.81, "rev-vdW-DF2": 1.7}, "binding per atom, against free atoms": {"r²SCAN+rVV10": 2.26, "PBEsol": 2.59, "rev-vdW-DF2": 2.53}, "binding against two clusters, of 3 and 2 atoms": {"r²SCAN+rVV10": 1.67, "PBEsol": 1.96, "rev-vdW-DF2": 1.66}}, "agreement_on_the_sign": {"heaped less flat, for the whole cluster (positive if flat is lower)": "all 3 methods agree", "binding per atom, against lone adatoms": "all 3 methods agree"}, "structures_in_r²SCAN+rVV10": {"surface_cell_ang": [[10.97, 0.0], [3.31, 10.46]], "flat": {"shape": "planar", "raised_atoms": 0, "distances_between_neighbours_ang": [2.85, 2.94, 2.95, 2.96, 3.04], "each_atom's_nearest_in_the_slab_ang": ["O 2.60", "O 2.17", "O 2.20", "Ti 3.04, O 3.28, O 3.32", "O 3.41"], "heights_over_the_clean_slab's_highest_atom_but_H_ang": [2.15, 2.12, 2.11, 1.74, 2.07], "largest_move_of_a_slab_atom_but_H_ang": 0.24, "bader_charge_e": 1.09, "atoms'_Hirshfeld_moments_muB": [0.0, 0.0, 0.0, 0.0, 0.0], "moment_of_the_cell_muB": 0.4, "work_function_eV": 4.15, "binding_within_the_cluster_lifted_off_and_frozen_eV": 7.89, "binding_of_that_frozen_cluster_to_the_slab_eV": 2.4, "distance_to_its_periodic_image_ang": 6.2, "atoms_from_its_middle_ang": ["Bi 1.09 -2.20 0.11", "Bi -2.22 1.08 0.08", "Bi 0.44 2.55 0.07", "Bi 2.42 0.40 -0.30", "Bi -1.73 -1.82 0.03"], "nearest_slab_atoms_ang": ["O -2.32 1.49 -2.05", "O 0.08 3.18 -2.00", "O 1.49 -3.64 -2.01", "Ti 1.98 0.61 -3.30", "O 3.87 -1.96 -2.05", "O 3.96 0.52 -3.24"]}, "heaped": {"shape": "three-dimensional", "raised_atoms": 1, "distances_between_neighbours_ang": [2.95, 2.96, 3.04, 3.04, 3.11, 3.11, 3.14, 3.15], "each_atom's_nearest_in_the_slab_ang": ["O 5.67", "O 2.77", "O 2.69", "O 2.71", "O 2.78"], "heights_over_the_clean_slab's_highest_atom_but_H_ang": [4.45, 2.15, 2.17, 2.17, 2.15], "largest_move_of_a_slab_atom_but_H_ang": 0.08, "bader_charge_e": 0.96, "atoms'_Hirshfeld_moments_muB": [0.0, 0.0, 0.0, 0.0, 0.0], "moment_of_the_cell_muB": -0.5, "work_function_eV": 3.83, "binding_within_the_cluster_lifted_off_and_frozen_eV": 8.79, "binding_of_that_frozen_cluster_to_the_slab_eV": 2.51, "distance_to_its_periodic_image_ang": 6.8, "atoms_from_its_middle_ang": ["Bi -0.02 0.03 1.84", "Bi -2.09 0.36 -0.47", "Bi 2.09 -0.38 -0.45", "Bi -0.30 -2.10 -0.45", "Bi 0.31 2.09 -0.47"], "nearest_slab_atoms_ang": ["O 3.04 -1.67 -2.62", "O 0.67 -3.41 -2.62", "O -3.12 1.77 -2.62", "O -0.75 3.50 -2.62"]}}, "lone_adatom": {"binding_against_the_free_atom_eV": {"r²SCAN+rVV10": 0.94, "PBEsol": 1.04, "rev-vdW-DF2": 1.11}, "in_r²SCAN+rVV10": {"each_atom's_nearest_in_the_slab_ang": ["O 2.19"], "heights_over_the_clean_slab's_highest_atom_but_H_ang": [1.4], "largest_move_of_a_slab_atom_but_H_ang": 0.22, "bader_charge_e": 0.45, "atoms'_Hirshfeld_moments_muB": [1.0], "moment_of_the_cell_muB": 1.0, "highest_filled_and_lowest_empty_level_on_the_mesh_from_the_vacuum_eV": [-5.34, -4.77]}}, "free_atom's_unpaired_electrons": {"r²SCAN+rVV10": 3.0, "PBEsol": 3.0, "rev-vdW-DF2": 3.0, "HSE06+D3(BJ)": 3.0}, "clean_slab_in_r²SCAN+rVV10": {"band_edges_from_the_vacuum_on_a_2x2_mesh_through_Gamma_eV": [-7.53, -5.3]}, "other_runs": "Those of the lone adatom, the clean slab and the other references are in this pair's record of two atoms, and each smaller cluster's in its own.", "run_times": ["relaxations with a learned potential, and not DFT, 5 runs (131 atoms): 2 to 32 s each on one shared H100.", "search for a cluster's structures on the learned potential PET-MAD-S v1.6.0 (131 atoms): 737 s on 8 vCPUs (Intel Xeon).", "search for a cluster's structures on the learned potential PET-OMat-S v1.0.0 (131 atoms): 489 s on 8 vCPUs (Intel Xeon).", "r²SCAN+rVV10 points of a first look at a cluster, in the DFT code, 9 runs (131 atoms): 12 to 23 s each on one H100.", "r²SCAN+rVV10 points of a first look at a cluster (first steps chosen on PET-MAD-S v1.6.0, corrected to them), in the DFT code, 7 runs (131 atoms): 27 to 39 s each on one H100.", "r²SCAN+rVV10 points of a first look at a cluster (first steps chosen on PET-OMat-S v1.0.0, corrected to them), in the DFT code, 7 runs (131 atoms): 19 to 25 s each on one H100.", "r²SCAN+rVV10 points that relax a cluster (first steps chosen on PET-OMat-S v1.0.0, corrected to them), in the DFT code, 4 runs (131 atoms): 32 to 50 s each on one H100.", "r²SCAN+rVV10 points that relax a cluster, in the DFT code, 2 runs (131 atoms): 33 to 39 s each on one H100.", "r²SCAN+rVV10 points that relax a cluster (first steps chosen on PET-MAD-S v1.6.0, corrected to them), in the DFT code, 2 runs (131 atoms): 23 to 43 s each on one H100.", "r²SCAN+rVV10 points that relax a cluster, with the search for lower states (first steps chosen on PET-OMat-S v1.0.0, corrected to them), in the DFT code, 3 runs (131 atoms): 65 to 86 s each on one H100.", "r²SCAN+rVV10 points that relax a cluster, with the search for lower states (first steps chosen on PET-MAD-S v1.6.0, corrected to them), in the DFT code (131 atoms): 63 s on one H100.", "PBEsol points that relax a cluster, with the search for lower states (first steps chosen on PET-OMat-S v1.0.0, corrected to them), in the DFT code (131 atoms): 38 s on one H100.", "rev-vdW-DF2 points that relax a cluster, with the search for lower states (first steps chosen on PET-OMat-S v1.0.0, corrected to them), in the DFT code (131 atoms): 42 s on one H100.", "r²SCAN+rVV10 single points of a cluster lifted off its slab, with the search for lower states, in the DFT code, 2 runs (5 atoms): 15 to 24 s each on one H100.", "PBEsol points that relax a cluster, with the search for lower states (first steps chosen on PET-MAD-S v1.6.0, corrected to them), in the DFT code (131 atoms): 62 s on one H100.", "rev-vdW-DF2 points that relax a cluster, with the search for lower states (first steps chosen on PET-MAD-S v1.6.0, corrected to them), in the DFT code (131 atoms): 53 s on one H100."]}